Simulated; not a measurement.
{"material": "Fd-3m Si(100) on R3m MoS₂(0001)", "family": "junctions of semiconductors and insulators", "design": {"substrate": "MoS2 R3m", "film": "Si", "fit": 1}, "method": "One abrupt interface between two stoichiometric slabs in vacuum, at 0 K, with the film strained to the substrate. Indices are on the axes of each space group's standard setting. Each crystal was relaxed beforehand in r²SCAN+rVV10 in VASP. The learned potential PET-MAD ranked its faces and endings, and with D3 chose the arrangement, and but for magnetic metals and some other magnets set the film's thinning and inner displacements and each slab's far face, which DFT holds as they are. r²SCAN+rVV10 in our DFT code (PAW, 480 eV, dipole correction) relaxed up to 6 Å on each side of the interface, and the same atoms of each slab alone, for up to three pairs of endings. The values are those of the pair with the highest work of separation less the cost of its two cuts, which is the potential's less what the bare slabs gain in DFT. Band edges are those of the unstrained bulk crystals in HSE06, plus any spin–orbit shift from r²SCAN in VASP, lined up by the atoms' potentials in each slab's middle, and followed to the interface along any field there.", "check_against_measurements": {"summary": "The valence offsets were compared with published measurements on 103 pairs, whatever face was measured, and the conduction offsets on 40, many of them derived from measured gaps. They were 0.91 and 0.93 eV off (root mean square). Half of the valence offsets were within 0.38 eV, but 19 missed by over 1 eV, and the worst by 3.9 eV. Sorted afterwards, those with a face that is said to be made neutral by a partly filled plane, or with a warning of a field, did no better than predicting no change, and those with a gap of over 6 eV were about 1.2 eV off. The work and the dipole are unchecked. About a fifth of the library was added after this comparison: most of its magnets, ordered alloys and semimetals, every crystal of over 24 atoms, and those with Pr, Nd or a noble gas.", "properties": {"valence offset": {"bar": "missed, with a mean error in a change of 0.92 eV, against a bar of 0.35 and 1.76 for predicting no change", "least_change_taken_as_resolved": "0.95 eV"}, "conduction offset": {"bar": "missed, with a mean error in a change of 0.70 eV, against a bar of 0.35 and 1.42 for predicting no change", "least_change_taken_as_resolved": "0.95 eV"}}}, "known_limit": "Our DFT code often warns that a k-mesh, which is shifted off Γ, lacks the crystal's symmetry. For 107 bulk crystals with that warning, the HSE06 gaps were within 0.1 eV of VASP's. Its effect on the slabs is untested.", "warnings": ["Nothing tests how far the two crystals would react in time, or whether this interface could be grown. Other faces, endings or oxygen contents can give very different values."], "caution": "Some of these results are doubtful; see the notes after them.", "substrate": {"formula": "MoS2", "space_group": "R3m", "lattice_lengths_A": [3.178, 3.178, 18.608], "face": "(0001)", "cells_in_the_ending": 1, "outer_planes_before_relaxing": "S, Mo at 1.6 Å", "on_the_relaxed_bare_face": "each element's outermost atom lies at a depth of 0.0 Å for S and 1.6 Å for Mo", "hse06_gap_eV": 1.41, "r2scan_rvv10_gap_without_spin_orbit_coupling_eV": 1.02, "spin_orbit_coupling_included": true, "bare_ionisation_energy_eV": 5.74, "bare_electron_affinity_eV": 4.33}, "film": {"formula": "Si", "space_group": "Fd-3m", "lattice_lengths_A": [5.431, 5.431, 5.431], "face": "(100)", "cells_in_the_ending": 1, "outer_planes_before_relaxing": "Si, Si at 1.4 Å, Si at 2.7 Å", "note": "The lattice lengths are the unstrained crystal's, and the bare levels the strained film's.", "hse06_gap_eV": 1.12, "r2scan_rvv10_gap_without_spin_orbit_coupling_eV": 0.72, "spin_orbit_coupling_included": false, "bare_ionisation_energy_eV": 5.27, "bare_electron_affinity_eV": 4.15}, "fit": "3 cells of Si(100) on 5 of MoS₂(0001), with [001] along [10-10], in 43.7 Å² and 117 atoms; the film is strained by +1.3% and −2.5% in the plane and +0.6% along its normal", "values": {"valence_offset_eV": 0.25, "conduction_offset_eV": -0.04, "work_of_separation_J_per_m2": 0.63, "shortest_distance_across_A": 2.33, "interface_dipole_eV": -0.21, "alignment": "between types I and II, as the two conduction edges are nearly level"}, "standard_errors": {}, "definitions": {"valence_offset_eV": "The film's valence edge less the substrate's.", "conduction_offset_eV": "The film's conduction edge less the substrate's.", "work_of_separation_J_per_m2": "The energy to part the interface into two relaxed slabs, with the film still strained.", "shortest_distance_across_A": "The shortest distance between an atom of the substrate and one of the film.", "interface_dipole_eV": "How far joining raises the film's levels against the substrate's, from where a common vacuum level puts them."}, "search": ["the learned potential PET-MAD, with D3's dispersion, relaxed 32 placings, and has a work of separation of 0.87 J/m² for this one", "MoS₂ ends, before relaxing and in one cell of its face, in S, Mo at 1.6 Å", "Si ends, before relaxing and in one cell of its face, in Si, Si at 1.4 Å, Si at 2.7 Å", "the far face of Si, away from the interface, is capped with hydrogen, which the count of atoms includes"], "other_endings": [], "bonding": "shortest distance across 2.33 Å (Si–S, the film's atom first); contacts within 1.17 times their covalent radii and 0.7 Å of both atoms' shortest: Si–S 6.9 per nm² at 2.33–2.44 Å", "structure": {"cell_A": [[0.0, 5.504, 0.0], [-7.944, -2.752, 0.0], [0.0, 0.0, 60.48]], "symbols": "S Mo S S Mo S S Mo S S Mo S S Mo S S Mo S S Mo S S Mo S S Mo S S Mo S S Mo S S Mo S S Mo S S Mo S S Mo S S Mo S S Mo S S Mo S S Mo S S Mo S Si Si Si Si Si Si Si Si Si Si Si Si Si Si Si Si Si H H Si Si Si Si Si Si Si Si Si Si Si Si Si Si Si Si Si H H Si Si Si Si Si Si Si Si Si Si Si Si Si Si Si Si Si H H", "substrate_atoms": 60, "positions_from_the_learned_potential_A": [[-4.77, 0.93, 6.89], [-4.77, 2.76, 8.45], [-4.77, 0.93, 10.0], [-6.36, 0.0, 13.04], [-6.36, 1.83, 14.59], [-6.36, 0.0, 16.15], [-6.36, 1.83, 19.24], [-4.77, 0.92, 20.79], [-6.36, 1.83, 22.35], [-4.73, 0.9, 25.34], [-4.77, 2.74, 26.9], [-4.76, 0.91, 28.47], [-1.59, 0.93, 6.89], [-1.59, 2.76, 8.45], [-1.59, 0.93, 10.0], [-3.18, 0.0, 13.04], [-3.18, 1.83, 14.59], [-3.18, 0.0, 16.15], [-3.18, 1.83, 19.24], [-1.59, 0.92, 20.79], [-3.18, 1.83, 22.35], [-1.6, 0.92, 25.37], [-1.58, 2.75, 26.93], [-1.55, 0.89, 28.49], [-3.18, 3.68, 6.89], [-3.18, 0.01, 8.45], [-3.18, 3.68, 10.0], [-4.77, 2.75, 13.04], [-4.77, -0.92, 14.59], [-4.77, 2.75, 16.15], [-4.77, -0.92, 19.24], [-3.18, 3.67, 20.79], [-4.77, -0.92, 22.35], [-3.15, 3.66, 25.36], [-3.18, -0.02, 26.94], [-3.24, 3.64, 28.53], [-6.36, -1.83, 6.89], [-6.36, 0.01, 8.45], [-6.36, -1.82, 10.0], [-0.0, 0.0, 13.04], [-0.0, 1.83, 14.59], [-7.94, -2.75, 16.15], [-0.0, 1.83, 19.24], [-6.36, -1.83, 20.79], [-7.94, -0.92, 22.35], [-6.35, -1.85, 25.32], [-6.32, -0.01, 26.9], [-6.35, -1.84, 28.44], [-0.0, 3.68, 6.89], [-0.0, 0.01, 8.45], [-0.0, 3.68, 10.0], [-1.59, 2.75, 13.04], [-1.59, 4.59, 14.59], [-1.59, 2.75, 16.15], [-1.59, 4.59, 19.24], [-0.0, 3.67, 20.79], [-1.59, 4.59, 22.35], [-0.0, 3.64, 25.34], [-7.93, 2.74, 26.89], [-7.86, 0.94, 28.47], [-1.28, 1.27, 52.21], [-0.19, 5.17, 50.91], [-1.51, 3.79, 49.55], [-2.81, -0.32, 48.19], [-1.49, 1.06, 46.83], [-0.17, 5.19, 45.46], [-1.49, 3.81, 44.1], [-2.81, -0.32, 42.73], [-1.49, 1.06, 41.36], [-0.17, 5.19, 40.0], [-1.49, 3.81, 38.63], [-2.81, -0.32, 37.27], [-1.49, 1.06, 35.9], [-0.15, 5.19, 34.51], [-1.52, 3.76, 33.23], [-2.8, -0.35, 31.86], [-1.01, 0.58, 30.67], [-0.22, 2.27, 52.44], [-1.71, 0.89, 53.59], [-6.58, 1.27, 52.21], [-5.49, -0.33, 50.91], [-6.81, -1.71, 49.55], [-0.17, 2.44, 48.19], [-6.79, 1.06, 46.83], [-5.46, -0.32, 45.46], [-6.79, -1.69, 44.1], [-0.17, 2.44, 42.73], [-6.79, 1.06, 41.36], [-5.46, -0.32, 40.0], [-6.79, -1.69, 38.63], [-0.17, 2.44, 37.27], [-6.79, 1.06, 35.9], [-5.44, -0.3, 34.54], [-6.72, -1.66, 33.14], [-0.16, 2.48, 31.8], [-7.29, 1.59, 30.61], [-5.51, 2.27, 52.44], [-7.0, 0.89, 53.59], [-3.93, 4.02, 52.21], [-2.84, 2.42, 50.91], [-4.16, 1.04, 49.55], [-5.46, 2.44, 48.19], [-4.14, 3.81, 46.83], [-2.81, 2.44, 45.46], [-4.14, 1.06, 44.1], [-5.46, 2.44, 42.73], [-4.14, 3.81, 41.36], [-2.81, 2.44, 40.0], [-4.14, 1.06, 38.63], [-5.46, 2.44, 37.27], [-4.14, 3.81, 35.9], [-2.85, 2.41, 34.56], [-4.14, 1.08, 33.14], [-5.39, 2.47, 31.71], [-4.37, -1.33, 30.47], [-2.87, -0.48, 52.44], [-4.35, 3.64, 53.59]], "relaxed_positions_A": [[-4.77, 0.93, 6.89], [-4.77, 2.76, 8.45], [-4.77, 0.93, 10.0], [-6.36, 0.0, 13.04], [-6.36, 1.83, 14.59], [-6.36, 0.0, 16.15], [-6.36, 1.83, 19.24], [-4.77, 0.92, 20.79], [-6.36, 1.83, 22.35], [-4.8, 0.87, 25.39], [-4.83, 2.71, 26.95], [-4.83, 0.87, 28.52], [-1.59, 0.93, 6.89], [-1.59, 2.76, 8.45], [-1.59, 0.93, 10.0], [-3.18, 0.0, 13.04], [-3.18, 1.83, 14.59], [-3.18, 0.0, 16.15], [-3.18, 1.83, 19.24], [-1.59, 0.92, 20.79], [-3.18, 1.83, 22.35], [-1.65, 0.88, 25.4], [-1.63, 2.72, 26.93], [-1.59, 0.9, 28.54], [-3.18, 3.68, 6.89], [-3.18, 0.01, 8.45], [-3.18, 3.68, 10.0], [-4.77, 2.75, 13.04], [-4.77, -0.92, 14.59], [-4.77, 2.75, 16.15], [-4.77, -0.92, 19.24], [-3.18, 3.67, 20.79], [-4.77, -0.92, 22.35], [-3.23, 3.64, 25.41], [-3.23, -0.03, 26.97], [-3.28, 3.64, 28.57], [-6.36, -1.83, 6.89], [-6.36, 0.01, 8.45], [-6.36, -1.82, 10.0], [0.0, 0.0, 13.04], [0.0, 1.83, 14.59], [-7.94, -2.75, 16.15], [0.0, 1.83, 19.24], [-6.36, -1.83, 20.79], [-7.94, -0.92, 22.35], [-6.4, -1.87, 25.37], [-6.4, -0.03, 26.94], [-6.41, -1.88, 28.5], [-0.0, 3.68, 6.89], [-0.0, 0.01, 8.45], [-0.0, 3.68, 10.0], [-1.59, 2.75, 13.04], [-1.59, 4.59, 14.59], [-1.59, 2.75, 16.15], [-1.59, 4.59, 19.24], [0.0, 3.67, 20.79], [-1.59, 4.59, 22.35], [-0.05, 3.63, 25.38], [-7.98, 2.71, 26.93], [-7.94, 0.91, 28.52], [-1.18, 1.34, 52.32], [-0.09, 5.25, 51.02], [-1.41, 3.87, 49.66], [-2.71, -0.24, 48.3], [-1.39, 1.14, 46.93], [-0.06, 5.26, 45.57], [-1.39, 3.89, 44.2], [-2.71, -0.24, 42.84], [-1.39, 1.14, 41.47], [-0.06, 5.26, 40.11], [-1.39, 3.89, 38.74], [-2.71, -0.24, 37.37], [-1.39, 1.14, 36.01], [-0.05, 5.26, 34.61], [-1.42, 3.81, 33.32], [-2.72, -0.31, 31.94], [-0.9, 0.62, 30.81], [-0.12, 2.35, 52.55], [-1.61, 0.97, 53.69], [-6.48, 1.34, 52.32], [-5.39, -0.25, 51.02], [-6.7, -1.63, 49.66], [-0.07, 2.51, 48.3], [-6.68, 1.14, 46.93], [-5.36, -0.24, 45.57], [-6.68, -1.62, 44.2], [-0.06, 2.51, 42.84], [-6.68, 1.14, 41.47], [-5.36, -0.24, 40.11], [-6.68, -1.62, 38.74], [-0.06, 2.51, 37.37], [-6.68, 1.14, 36.01], [-5.34, -0.22, 34.65], [-6.63, -1.57, 33.26], [-0.04, 2.55, 31.89], [-7.16, 1.66, 30.71], [-5.41, 2.35, 52.55], [-6.9, 0.97, 53.69], [-3.83, 4.1, 52.32], [-2.74, 2.5, 51.02], [-4.06, 1.12, 49.66], [-5.36, 2.51, 48.3], [-4.04, 3.89, 46.93], [-2.71, 2.51, 45.57], [-4.04, 1.14, 44.2], [-5.36, 2.51, 42.84], [-4.04, 3.89, 41.47], [-2.71, 2.51, 40.11], [-4.04, 1.14, 38.74], [-5.36, 2.51, 37.37], [-4.04, 3.89, 36.01], [-2.75, 2.48, 34.67], [-4.04, 1.14, 33.24], [-5.32, 2.56, 31.85], [-4.34, -1.26, 30.56], [-2.77, -0.4, 52.55], [-4.25, 3.72, 53.69]], "largest_force_eV_per_A": 0.046}, "notes_on_the_results": {"warnings": ["The joined cell has next to no gap in r²SCAN, so the offsets depend on how the states there are filled."]}, "run_times": ["structure search with the learned potential PET-MAD and D3 (117 atoms): 244 s on 16 vCPUs (AMD EPYC).", "r²SCAN+rVV10 potentials and edges of a bulk crystal in our DFT code, 2 runs (2 to 3 atoms): 5 to 9 s each on 16 vCPUs (AMD EPYC, Intel Xeon).", "HSE06 band edges of a bulk crystal in our DFT code, 2 runs (2 to 3 atoms): 6 to 17 s each on 16 vCPUs (AMD EPYC, Intel Xeon).", "r²SCAN+rVV10 relaxation of a slab in our DFT code, 3 runs (57 to 117 atoms): 28 to 296 s each on 16 vCPUs (AMD EPYC).", "r²SCAN+rVV10 single point of a slab in our DFT code, 3 runs (57 to 117 atoms): 23 to 90 s each on 16 vCPUs (AMD EPYC, Intel Xeon)."]}